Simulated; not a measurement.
{"series": "Paramagnetic defects on a site of O in monoclinic ZrO₂, at the charge +2", "what_changes": "what is there (a small v is a vacancy)", "about": "These values are gathered from the members' own records, and the series may have further members that aren't given here. A pair of members is compared in the methods that have both. The methods disagree on it if two put it in opposite orders, each by more than any stated margin, and it's otherwise too close to tell if one is within that margin. Signs are counted likewise. A percentage is null where the mean size is within the margin. Agreement between methods doesn't show that they're right.", "quantities": [{"quantity": "the principal hyperfine coupling of ¹⁷O, for the shell and along the axis where it's largest in HSE06, in MHz", "methods_and_checks": ["These are calculated by DFT in VASP, in HSE06, a dielectric-dependent PBE0, r²SCAN and PBEsol, all at HSE06's static structure, with no spin–orbit coupling. Even in the hybrids, a small isotropic part can be off by tens of per cent or more for that reason, as each record's tests on radicals show. Each cell has one k-point. For the same spin density a coupling goes as 1/S. Against measured couplings, HSE06's median error in size was 7% for nuclei other than transition-metal guests' own, which passed our check, and 39% for those, which missed it: d³ and d⁵ ions were too small, and the d⁷ and d⁸ ions of Co, Ni and Cu too large."], "members": [{"member": "As_O, S = 1/2", "note": "on site 2 of O's 2 kinds (3 Zr at a mean 2.09 Å in the crystal); a small coupling of Zr is rough; never the lowest charge", "HSE06": -39.1, "DD-PBE0": -38.2, "r²SCAN": -42.1, "PBEsol": -33.5}, {"member": "C_O, S = 1", "note": "on site 2 of O's 2 kinds (3 Zr at a mean 2.09 Å in the crystal); another state is close; a small coupling of Zr is rough; never the lowest charge", "HSE06": -33.7, "DD-PBE0": -32.4, "r²SCAN": -43.1, "PBEsol": -24.9}, {"member": "Cl_O, S = 1/2", "note": "on site 2 of O's 2 kinds (3 Zr at a mean 2.09 Å in the crystal); a small coupling of Zr is rough; never the lowest charge", "HSE06": -275.0, "DD-PBE0": -264.0, "r²SCAN": -291.0, "PBEsol": -188.0}, {"member": "N_O, S = 1/2", "note": "on site 2 of O's 2 kinds (3 Zr at a mean 2.09 Å in the crystal); a small coupling of Zr is rough", "HSE06": -59.7, "DD-PBE0": -59.0, "r²SCAN": -69.6, "PBEsol": -54.6}], "agreement": {"margin": 1.0, "all methods": {"on_each_member's_sign": {"agree": 4, "disagree": 0}, "on_each_pair's_order": {"agree": 5, "disagree": 0, "too_close_to_tell": 1}}, "DD-PBE0 against HSE06": {"on_each_member's_sign": {"agree": 4, "disagree": 0}, "on_each_pair's_order": {"agree": 6, "disagree": 0}, "mean_difference": 3.48, "mean_absolute_difference_as_percent_of_the_mean_size": 3.4, "mean_absolute_difference_in_changes_between_members_as_percent_of_their_mean_size": 4.2}, "r²SCAN against HSE06": {"on_each_member's_sign": {"agree": 4, "disagree": 0}, "on_each_pair's_order": {"agree": 5, "disagree": 0, "too_close_to_tell": 1}, "mean_difference": -9.57, "mean_absolute_difference_as_percent_of_the_mean_size": 9.4, "mean_absolute_difference_in_changes_between_members_as_percent_of_their_mean_size": 5.3}, "PBEsol against HSE06": {"on_each_member's_sign": {"agree": 4, "disagree": 0}, "on_each_pair's_order": {"agree": 6, "disagree": 0}, "mean_difference": 26.6, "mean_absolute_difference_as_percent_of_the_mean_size": 26.1, "mean_absolute_difference_in_changes_between_members_as_percent_of_their_mean_size": 33.4}}}, {"quantity": "the principal hyperfine coupling of ⁹¹Zr, for the shell and along the axis where it's largest in HSE06, in MHz", "methods_and_checks": ["These are calculated by DFT in VASP, in HSE06, a dielectric-dependent PBE0, r²SCAN and PBEsol, all at HSE06's static structure, with no spin–orbit coupling. Even in the hybrids, a small isotropic part can be off by tens of per cent or more for that reason, as each record's tests on radicals show. Each cell has one k-point. For the same spin density a coupling goes as 1/S. Against measured couplings, HSE06's median error in size was 7% for nuclei other than transition-metal guests' own, which passed our check, and 39% for those, which missed it: d³ and d⁵ ions were too small, and the d⁷ and d⁸ ions of Co, Ni and Cu too large."], "members": [{"member": "As_O, S = 1/2", "note": "on site 2 of O's 2 kinds (3 Zr at a mean 2.09 Å in the crystal); a small coupling of Zr is rough; never the lowest charge", "HSE06": -59.8, "DD-PBE0": -57.5, "r²SCAN": -57.7, "PBEsol": -56.5}, {"member": "C_O, S = 1", "note": "on site 2 of O's 2 kinds (3 Zr at a mean 2.09 Å in the crystal); another state is close; a small coupling of Zr is rough; never the lowest charge", "HSE06": -50.2, "DD-PBE0": -49.6, "r²SCAN": -44.9, "PBEsol": -47.4}, {"member": "Cl_O, S = 1/2", "note": "on site 2 of O's 2 kinds (3 Zr at a mean 2.09 Å in the crystal); a small coupling of Zr is rough; never the lowest charge", "HSE06": 11.8, "DD-PBE0": 11.1, "r²SCAN": 11.0, "PBEsol": 9.16}, {"member": "N_O, S = 1/2", "note": "on site 2 of O's 2 kinds (3 Zr at a mean 2.09 Å in the crystal); a small coupling of Zr is rough", "HSE06": -23.9, "DD-PBE0": -24.2, "r²SCAN": -23.5, "PBEsol": -27.3}], "agreement": {"margin": 1.0, "all methods": {"on_each_member's_sign": {"agree": 4, "disagree": 0}, "on_each_pair's_order": {"agree": 6, "disagree": 0}}, "DD-PBE0 against HSE06": {"on_each_member's_sign": {"agree": 4, "disagree": 0}, "on_each_pair's_order": {"agree": 6, "disagree": 0}, "mean_difference": 0.475, "mean_absolute_difference_as_percent_of_the_mean_size": 2.7, "mean_absolute_difference_in_changes_between_members_as_percent_of_their_mean_size": 4.1}, "r²SCAN against HSE06": {"on_each_member's_sign": {"agree": 4, "disagree": 0}, "on_each_pair's_order": {"agree": 6, "disagree": 0}, "mean_difference": 1.75, "mean_absolute_difference_as_percent_of_the_mean_size": 5.9, "mean_absolute_difference_in_changes_between_members_as_percent_of_their_mean_size": 8.3}, "PBEsol against HSE06": {"on_each_member's_sign": {"agree": 4, "disagree": 0}, "on_each_pair's_order": {"agree": 6, "disagree": 0}, "mean_difference": 0.015, "mean_absolute_difference_as_percent_of_the_mean_size": 8.3, "mean_absolute_difference_in_changes_between_members_as_percent_of_their_mean_size": 10.6}}}]}